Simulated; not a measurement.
{"property": "nucleation of a metal on a surface: a small cluster, flat against heaped", "metal": "Mg", "atoms": 2, "substrate": "bare α-Al₂O₃(0001)", "series": ["Mg clusters on bare α-Al₂O₃(0001), by the number of atoms", "Clusters of 2 atoms on bare α-Al₂O₃(0001), by the metal", "Clusters of 2 Mg atoms, by the substrate"], "slab": "The slab was cut from the bulk crystal, with 4 Al–O₃–Al layers, of which the lowest is held. Its back is bare and relaxed. Its cell has 140 atoms.", "method": "Plane-wave PAW DFT, with a dipole correction, a 2×2 k-mesh and 0.03 eV of Gaussian smearing, from which the energies are extrapolated to none. r²SCAN+rVV10 (cutoff 570 eV) chose the structures. PBEsol (510 eV) and rev-vdW-DF2 (510 eV) relaxed those again wherever they give a value, with no wider search. All are on r²SCAN+rVV10's lattice. HSE06+D3(BJ) (510 eV) gives single points on r²SCAN+rVV10's structures. In the DFT code each final energy had a search for lower electronic states with collinear spins, which doesn't try every magnetic order. There is no spin–orbit, zero-point or thermal term, and no vibrations were calculated. The free atom is in each method's lowest state, which needn't be the real atom's.", "search": "The learned potentials PET-MAD-S v1.6.0 and PET-OMat-S v1.0.0 (with D3) and a third one relaxed 350 random, grown and altered starts, and any that split or came within 4.3 Å of its periodic image was dropped. r²SCAN+rVV10 at 450 eV on a 1×1 k-mesh shifted off Γ began to relax 15 of their low structures, and went on with 8, of which 1 had the full settings. A potential also chose some of the relaxations' steps, but every structure here ends on DFT's own forces (at most 0.06 eV/Å, or 0.08 in the other relaxed methods).", "definitions": "A cluster is heaped if an atom sits on top of others, or stands over 1.2 Å above one and clearly further from the slab, so an upright one counts. Any other is called flat, and can be tilted, puckered or even three-dimensional. Either may be a saddle. One under which a bond of the slab has parted counts apart, as reacted. Reactions, alloying and defects weren't searched for. But for their difference, the energies are of the lower of flat and heaped, and a positive binding is a gain.", "known_errors": "This method missed our own marks against measurements. In r²SCAN+rVV10, dimers' binding on metals had a median error of 47% (0.09 eV; always guessing the measured median gives 34%), too strong in 6 of 14, with the right sign in 10 of 11 changes over 0.1 eV. Lone atoms' binding, nearly all on metals, had a median error of 26% (0.53 eV; always guessing the measured median gives 15%), too strong in 21 of 26, with the right sign in 48 of 62 changes over 0.1 eV. Whether the flat cluster of six is the lower gave the observed wetting in 50 of 59 pairs, and wrongly said 'wets' in 9 and 'does not wet' in 0, while guessing that metals alone are wetted gets 50. No nitride, silica or passivated face was among these. A search of twice the effort from another seed, on 25 random pairs of this sort, ended over 0.1 eV lower for 8 of 129 structures and as much higher for 1 (by at most 1.2 eV, or 11% of that one's binding against free atoms). It found 6 forms that the first hadn't, and missed 3. With a denser mesh (and a metal one layer thicker) or a wider sheet, the binding per atom of 12 clusters of four against free atoms moved by at most 0.09 eV (2%). Heaped less flat moved by at most 0.11 eV (10% of its mean size), but for one case whose new search missed the lowest heap, by 2.0 eV.", "energies_eV": {"binding per atom, against lone adatoms": {"r²SCAN+rVV10": -0.13, "PBEsol": -0.03, "rev-vdW-DF2": -0.08, "HSE06+D3(BJ)": -0.06}, "binding of the last atom, against a lone adatom": {"r²SCAN+rVV10": -0.27, "PBEsol": -0.07, "rev-vdW-DF2": -0.15, "HSE06+D3(BJ)": -0.12}, "energy per atom over the bulk metal": {"r²SCAN+rVV10": 0.25, "PBEsol": 0.46, "rev-vdW-DF2": 0.21}, "binding per atom, against free atoms": {"r²SCAN+rVV10": 1.57, "PBEsol": 1.26, "rev-vdW-DF2": 1.16, "HSE06+D3(BJ)": 1.43}}, "agreement_on_the_sign": {"binding per atom, against lone adatoms": "too close to tell, as a value is within 0.04 eV of zero"}, "forms_not_found": {"heaped": "Of the heaped structures that r²SCAN+rVV10 followed, 7 became flat."}, "structures_in_r²SCAN+rVV10": {"surface_cell_ang": [[12.58, 0.0], [-6.29, 10.89]], "flat": {"shape": "a line", "raised_atoms": 0, "distances_between_neighbours_ang": [3.08], "each_atom's_nearest_in_the_slab_ang": ["O 2.04, O 2.05, O 2.07", "O 2.09, O 2.23"], "heights_over_the_clean_slab's_highest_atom_but_H_ang": [1.28, 1.57], "largest_move_of_a_slab_atom_but_H_ang": 0.64, "bader_charge_e": 2.68, "atoms'_Hirshfeld_moments_muB": [-0.2, -0.2], "moment_of_the_cell_muB": -2.0, "highest_filled_and_lowest_empty_level_on_the_mesh_from_the_vacuum_eV": [-4.2, -2.84], "binding_within_the_cluster_lifted_off_and_frozen_eV": 0.07, "binding_of_that_frozen_cluster_to_the_slab_eV": 3.07, "distance_to_its_periodic_image_ang": 9.5, "atoms_from_its_middle_ang": ["Mg -0.87 1.26 -0.15", "Mg 0.87 -1.26 0.15"], "nearest_slab_atoms_ang": ["O -1.11 2.71 -1.57", "O -1.99 0.31 -1.59", "O 0.55 0.73 -1.56", "O -0.18 -1.88 -1.55", "O 2.37 -1.26 -1.51", "Al 0.92 -0.83 -2.53", "Al -0.90 1.25 -2.87", "Al 2.75 -2.93 -1.02", "Al -1.76 -1.33 -0.95", "Al -2.68 3.36 -0.97", "O 1.47 -3.92 -1.63", "Al 1.87 1.79 -2.07"]}}, "states_in_HSE06+D3(BJ)": {"flat": {"moment_of_the_cell_muB": 0.0, "highest_filled_and_lowest_empty_level_on_the_mesh_from_the_vacuum_eV": [-4.43, -2.65]}, "clean slab": {"band_edges_from_the_vacuum_on_a_3x3_mesh_through_Gamma_eV": [-7.36, -1.19]}}, "lone_adatom": {"binding_against_the_free_atom_eV": {"r²SCAN+rVV10": 1.7, "PBEsol": 1.29, "rev-vdW-DF2": 1.24, "HSE06+D3(BJ)": 1.49}, "in_r²SCAN+rVV10": {"each_atom's_nearest_in_the_slab_ang": ["O 2.02, O 2.03, O 2.04"], "heights_over_the_clean_slab's_highest_atom_but_H_ang": [1.25], "largest_move_of_a_slab_atom_but_H_ang": 0.61, "bader_charge_e": 1.37, "atoms'_Hirshfeld_moments_muB": [0.0], "moment_of_the_cell_muB": 0.0, "highest_filled_and_lowest_empty_level_on_the_mesh_from_the_vacuum_eV": [-4.38, -2.58]}}, "free_atom's_unpaired_electrons": {"r²SCAN+rVV10": 0.0, "PBEsol": 0.0, "rev-vdW-DF2": 0.0, "HSE06+D3(BJ)": 0.0}, "bulk_metal_cohesive_energy_eV": {"r²SCAN+rVV10": 1.82, "PBEsol": 1.72, "rev-vdW-DF2": 1.37}, "clean_slab_in_r²SCAN+rVV10": {"band_edges_from_the_vacuum_on_a_3x3_mesh_through_Gamma_eV": [-6.64, -1.28]}, "run_times": ["relaxations with a learned potential, and not DFT, 6 runs (141 to 142 atoms): 1 to 16 s each on one shared H100.", "search for a cluster's structures on the learned potential PET-MAD-S v1.6.0, 2 runs (141 to 142 atoms): 750 to 984 s each on 8 vCPUs (AMD EPYC).", "search for a cluster's structures on the learned potential PET-OMat-S v1.0.0, 2 runs (141 to 142 atoms): 472 to 979 s each on 8 vCPUs (AMD EPYC).", "r²SCAN+rVV10 points of a first look at a cluster, in the DFT code, 10 runs (141 to 142 atoms): 57 to 415 s each on 8 vCPUs (AMD EPYC, AMD EPYC 9755, Intel Xeon).", "r²SCAN+rVV10 points of a first look at a cluster (first steps chosen on PET-MAD-S v1.6.0, corrected to them), in the DFT code, 7 runs (141 to 142 atoms): 105 to 432 s each on 8 vCPUs (AMD EPYC, AMD EPYC 9755).", "r²SCAN+rVV10 points of a first look at a cluster (first steps chosen on PET-OMat-S v1.0.0, corrected to them), in the DFT code, 6 runs (141 to 142 atoms): 53 to 687 s each on 8 vCPUs (AMD EPYC, AMD EPYC 9755, Intel Xeon).", "r²SCAN+rVV10 points that relax a cluster, in the DFT code, 8 runs (141 to 142 atoms): 31 to 1,168 s each on 8 vCPUs (AMD EPYC 9755, Intel Xeon).", "r²SCAN+rVV10 points that relax a cluster (first steps chosen on PET-MAD-S v1.6.0, corrected to them), in the DFT code, 2 runs (142 atoms): 1,320 to 1,779 s each on 8 vCPUs (AMD EPYC 9755).", "r²SCAN+rVV10 points that relax a cluster, with the search for lower states, in the DFT code, 2 runs (141 to 142 atoms): 1,774 to 5,590 s each on 16 vCPUs (AMD EPYC, Intel Xeon).", "PBEsol points that relax a cluster, with the search for lower states, in the DFT code, 2 runs (141 to 142 atoms): 383 to 540 s each on 16 vCPUs (AMD EPYC, Intel Xeon).", "rev-vdW-DF2 points that relax a cluster, with the search for lower states, in the DFT code, 2 runs (141 to 142 atoms): 496 to 1,495 s each on 16 vCPUs (AMD EPYC, AMD EPYC 9755).", "HSE06+D3(BJ) single point of a cluster on its slab, with the search for lower states, in the DFT code (142 atoms): 93 s on one H100.", "r²SCAN+rVV10 single points of a cluster lifted off its slab, with the search for lower states, in the DFT code (2 atoms): 184 s on 8 vCPUs (Intel Xeon).", "r²SCAN+rVV10 relaxation of a clean slab (140 atoms): 141 s on 16 vCPUs (AMD EPYC).", "test of whether clusters break a slab's bonds, on the learned potential PET-MAD-S v1.6.0 (144 atoms): 268 s on 4 vCPUs (Intel Xeon).", "test of whether clusters break a slab's bonds, on the learned potential PET-OMat-S v1.0.0 (144 atoms): 202 s on 4 vCPUs (Intel Xeon).", "drawing of a cluster's random starts, 14 runs (141 to 146 atoms): 2 to 5 s each on 4 vCPUs (AMD EPYC, Intel Xeon).", "r²SCAN+rVV10 points that relax a cluster (first steps chosen on PET-OMat-S v1.0.0, corrected to them), in the DFT code, 2 runs (141 atoms): 58 to 665 s each on 8 vCPUs (AMD EPYC, Intel Xeon).", "r²SCAN+rVV10 points that relax a cluster, with the search for lower states (first steps chosen on PET-OMat-S v1.0.0, corrected to them), in the DFT code (141 atoms): 1,059 s on 16 vCPUs (AMD EPYC).", "PBEsol relaxation of a clean slab, 2 runs (140 atoms): 16 to 102 s each on 16 vCPUs (AMD EPYC).", "rev-vdW-DF2 relaxation of a clean slab, 2 runs (140 atoms): 31 to 101 s each on 16 vCPUs (AMD EPYC).", "HSE06+D3(BJ) single point of a cluster on its slab, with the search for lower states, in the DFT code (141 atoms): 3,707 s on 32 vCPUs (Intel Xeon).", "r²SCAN+rVV10 single point of a clean slab, with the search for lower states, in the DFT code (140 atoms): 116 s on 16 vCPUs (AMD EPYC).", "r²SCAN+rVV10 states of a free atom in the DFT code (1 atoms): 65 s on 8 vCPUs (AMD EPYC).", "r²SCAN+rVV10 relaxation of a bulk metal in the DFT code (2 atoms): 13 s on 8 vCPUs (AMD EPYC).", "r²SCAN+rVV10 single point of a clean slab, for its band edges, in the DFT code (140 atoms): 9 s on one H200.", "PBEsol single point of a clean slab, with the search for lower states, in the DFT code (140 atoms): 68 s on 16 vCPUs (AMD EPYC).", "PBEsol states of a free atom in the DFT code (1 atoms): 8 s on 8 vCPUs (AMD EPYC).", "PBEsol relaxation of a bulk metal in the DFT code (2 atoms): 9 s on 8 vCPUs (AMD EPYC).", "rev-vdW-DF2 single point of a clean slab, with the search for lower states, in the DFT code (140 atoms): 81 s on 16 vCPUs (AMD EPYC).", "rev-vdW-DF2 states of a free atom in the DFT code (1 atoms): 17 s on 8 vCPUs (AMD EPYC).", "rev-vdW-DF2 relaxation of a bulk metal in the DFT code (2 atoms): 11 s on 8 vCPUs (AMD EPYC).", "HSE06+D3(BJ) single point of a clean slab, with the search for lower states, in the DFT code (140 atoms): 42 s on one H200.", "HSE06+D3(BJ) states of a free atom in the DFT code (1 atoms): 50 s on 8 vCPUs (AMD EPYC 9755).", "HSE06+D3(BJ) single point of a clean slab, for its band edges, in the DFT code (140 atoms): 13 s on one H200."]}